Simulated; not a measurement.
{"title": "Diffusion of Cu through NbC, as an interstitial", "series": ["Cu in conducting carbides, between the sites", "Guests in NbC, between the sites"], "method": "Plane-wave PAW DFT in our DFT code, in a neutral periodic cell of the ideal crystal, of fixed size, at 0 K, with no zero-point energy or spin–orbit coupling. The learned potential PET-OMat-S 1.0 proposed starting structures, and gives none of the values. r²SCAN relaxed them with quicker settings: a 2×2×2 k-mesh, a smearing of 0.2 eV, coarser grids, larger cores for a host's late metals, and plane waves that fade out around 390 eV. r²SCAN's energies are single points at those structures, on a 5×5×5 mesh (interpolated from a coarser one) with that cutoff at 450 eV and a search for lower electronic and magnetic states, and are extrapolated from a smearing of 0.1 eV to none. PBEsol, RPBE and optB86b-vdW gave single points on the coarse mesh, with spin only where r²SCAN has moments and with those structures stretched to each one's own lattice, and take r²SCAN's correction for the mesh. HSE06 did likewise at r²SCAN's lattice, for r²SCAN's lowest form and highest saddle alone, though a hybrid on so coarse a mesh is unreliable in a conductor.", "search": "The potential found 4 forms and tried 35 paths between them. r²SCAN then made 9 relaxations, screened the saddles that could matter by single points, and made 1 climbing-image elastic band, from bent starts. No saddle's vibrations were calculated. The search lets the guest push out a host atom that stays near, but adds no other defect to the ideal crystal. This is diffusion through the perfect lattice, while in a real film grain boundaries are often much faster.", "definitions": "The migration barrier is the highest saddle of the lowest path found on which the guest can travel without end, over the defect's lowest form. The highest saddle over the guest's own element is the solution energy plus the barrier. The guest comes from face-centred cubic Cu. The host's formation energy takes its carbon from diamond. A relaxation volume is by how much the defect would swell a free crystal, and directions are on the conventional cell's three axes.", "known_errors": "Interstitials' barriers in compounds haven't been checked against measurements. In tests, a final mesh 1.6 times as dense moved 9 barriers by 0.01 eV on average (0.4% of their size, and 0.03 eV at most), and 21 vacancies' formation energies by 0.03 eV on average (1.4% of their size, and 0.13 eV at most). Cells of twice the size moved 14 barriers by 0.09 eV on average (3.0% of their size, and 0.39 eV at most), and 12 vacancies' formation energies by 0.07 eV on average (2.3% of their size, and 0.29 eV at most). VASP in our DFT code's place moved 7 barriers by 0.01 eV on average (0.3% of their size, and 0.02 eV at most), and 4 vacancies' formation energies by 0.01 eV on average (0.3% of their size, and 0.02 eV at most). The search can miss a lower path or form. Of 53 routes that a test searched again, twice as hard and with other potentials, 4 ended with a saddle or a resting form over 0.1 eV lower, and 2 with one that much higher, by up to 23% of the barrier. ", "host": {"name": "NbC", "structure": "rock salt", "space_group": "Fm-3m (225)", "r²SCAN lattice constants, Å": [4.482, 4.482, 4.482], "r²SCAN bulk modulus, GPa": 311, "supercell": "128 sites, at least 12.68 Å from their images", "formation energy, eV per atom": {"r²SCAN": -0.69, "PBEsol": -0.63, "RPBE": -0.61, "optB86b-vdW": -0.65}, "r²SCAN mean Bader charges, e": {"Nb": 1.85, "C": -1.85}, "r²SCAN chemical potentials, in eV from the pure elements'": {"Nb-rich (where C vacancies cost nothing)": {"Nb": -1.32, "C": -0.06}, "C-rich": {"Nb": -1.38, "C": 0.0}}}, "values": {"migration barrier, eV": {"r²SCAN": 2.34, "PBEsol": 2.46, "RPBE": 2.26, "optB86b-vdW": 2.33, "HSE06": 2.34}, "solution energy, eV": {"r²SCAN": 5.37, "PBEsol": 5.53, "RPBE": 5.53, "optB86b-vdW": 5.55}, "highest saddle over the guest's own element, eV": {"r²SCAN": 7.71, "PBEsol": 7.98, "RPBE": 7.79, "optB86b-vdW": 7.89}, "directions": "That barrier is for travel in all three dimensions.", "agreement": "r²SCAN, PBEsol, RPBE and optB86b-vdW put the migration barrier from 2.26 to 2.46 eV, a spread of 9% of r²SCAN's value."}, "rates": {"about": "Each is log₁₀ of a rate in s⁻¹, as ν exp(−E/kT) with that functional's energy. ν is 5.8 THz, the frequency in a sine-shaped well of the limiting hop's r²SCAN height, length and mass. That leaves out the entropy and the number of equivalent hops, which can add two or more decades, and an error of 0.1 eV is 0.75 decades at 400 °C.", "one interstitial's passages over the highest saddle": {"100 °C": {"r²SCAN": -18.9, "PBEsol": -20.4, "RPBE": -17.7, "optB86b-vdW": -18.7}, "400 °C": {"r²SCAN": -4.8, "PBEsol": -5.6, "RPBE": -4.1, "optB86b-vdW": -4.7}, "800 °C": {"r²SCAN": 1.8, "PBEsol": 1.2, "RPBE": 2.2, "optB86b-vdW": 1.8}}}, "the lowest form, in r²SCAN": {"form": "The guest lies off the sites, 1.93 Å from the nearest.", "guest's nearest atoms' distances, Å": {"C": [1.97, 1.97, 1.97, 1.97], "Nb": [2.29, 2.3, 2.3, 2.3]}, "guest's Bader charge, e": 0.21, "guest's Bader volume, Å³": 8.1, "guest's moment, μB": 0.0, "relaxation volume, Å³": 15.4, "atoms around the guest (x y z from it, Å)": "C -1.14 -1.14 -1.14; C 1.14 1.14 -1.14; C -1.14 1.14 1.14; C 1.14 -1.14 1.14; Nb 1.33 1.32 1.32; Nb -1.32 1.33 -1.32; Nb -1.32 -1.32 1.33; Nb 1.33 -1.32 -1.32"}, "the highest saddle, in r²SCAN": {"on a hop in which": "the guest moves 2.23 Å", "guest's nearest atoms' distances, Å": {"C": [1.83, 1.83], "Nb": [2.17, 2.17]}, "guest's Bader charge, e": 0.11, "guest's Bader volume, Å³": 9.2, "guest's moment, μB": 0.0, "relaxation volume, Å³": 17.9, "atoms around the guest (x y z from it, Å)": "C 0.01 1.29 1.29; C -0.01 -1.29 -1.29; Nb 0.00 1.54 -1.54; Nb 0.00 -1.54 1.54; Nb 2.21 1.13 1.13; Nb -2.21 -1.14 -1.13; C 2.20 1.16 -1.16; C -2.20 1.16 -1.16; C 2.20 -1.16 1.16; C -2.21 -1.16 1.16; Nb -2.23 1.14 1.14; Nb 2.23 -1.14 -1.14"}, "path": {"about": "Energies here are r²SCAN's with the quicker settings, over form A, which is the lowest with the final ones. These hops can be repeated without end, and each round advances the guest by 2.24 Å along [1 0 0] on average.", "forms": {"A": {"energy, eV": 0.0, "form": "The guest lies off the sites, 1.93 Å from the nearest."}}, "hops": [{"from": "A", "to": "A", "in which": "the guest moves 2.23 Å", "top, eV": 2.18}]}, "notes_on_the_results": {"doubts": ["In PBEsol and RPBE, unlike r²SCAN, this ideal crystal would gain by forming vacancies or its elements at any chemical potentials, so they have no values at the limits. In PBEsol that may come only from a slight distortion of the perfect supercell."]}, "run_times": ["r²SCAN relaxation of the perfect supercell, in our DFT code (128 atoms): 99 s on 16 vCPUs (AMD EPYC).", "r²SCAN single points at the full cutoff, on the fine mesh with a search for lower electronic states, and on the coarse mesh, in our DFT code, 3 runs (128 to 129 atoms): 531 to 789 s each on 16 vCPUs (AMD EPYC).", "single points in PBEsol, RPBE, optB86b-vdW, in our DFT code, 2 runs (128 to 129 atoms): 107 to 357 s each on 8 vCPUs (AMD EPYC).", "relaxations of a reference crystal or molecule in each functional, in our DFT code, 8 runs (1 to 8 atoms): 4 to 13 s each on 8 vCPUs (AMD EPYC).", "a search for forms and paths with the learned potential PET-OMat-S 1.0, which only proposes structures (129 atoms): 343 s on 8 vCPUs (Intel Xeon).", "a stretch of the search for the lowest path, which is many r²SCAN relaxations and elastic bands, in our DFT code (129 atoms): 1,010 s on 16 vCPUs (AMD EPYC).", "single points in HSE06, in our DFT code (129 atoms): 50 s on one H200."]}